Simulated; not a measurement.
{"formula": "Ti10Ga6N", "space_group": "P-31m", "property": "magnetic ground state among collinear orders", "method": {"name": "r²SCAN", "program": "dft", "known_error": "On metals with no moment on V to Ni or in an f shell in our tests, it told rightly whether a magnet has a net moment or is an antiferromagnet in 4 of 7, gave moments to 7 of 18 that have no magnetic order, and made weak magnets' moments several times too large. Its competing phases and elements may have used one too. Put on one zero, their energies agreed within 0.13 meV per atom in nine of ten, but about one magnetic run in fifty ended in another state."}, "notes": ["The moments are spins alone, and a site's is that within a sphere whose radius is about 0.4 of its atom's shortest bond.", "A label such as Ti1 counts that element's sites, in the structure's order.", "The polarisation is averaged over about 0.1 eV.", "r²SCAN can give a metal moments that are too large, or that the real one lacks, and can choose the wrong order."], "caution": "Some of these results are doubtful; see the notes after them.", "values": {"magnetic_order": "ferromagnetic", "kind_of_order_is_decided_in_this_method": true, "net_moment_μB_per_formula_unit": 3.64, "magnetisation_T": 0.16, "site_moments_μB": {"Ti1": 0.45, "Ti2": 0.5, "Ti3": 0.12}, "spin_polarisation_at_fermi_level_percent": 2, "list_of_orders": [{"order": "parallel spins", "energy_meV_per_magnetic_atom": 0}, {"order": "spins opposed in 2/3 of the Ti1–Ti1 pairs at 4.37 Å and 2/3 of the Ti2–Ti2 pairs at 4.37 Å", "energy_meV_per_magnetic_atom": 4.1}, {"order": "spins opposed in all of the Ti1–Ti1 pairs at 4.37 Å and all of the Ti2–Ti2 pairs at 4.37 Å", "energy_meV_per_magnetic_atom": 4.4}]}, "structure": {"cell": {"a": 7.562, "c": 5.277}, "sites": [["Ti", "2c", "1/3", "2/3", 0], ["Ti", "2d", "1/3", "2/3", 0.5], ["Ti", "6k", 0.2298, 0, 0.2375], ["Ga", "6k", 0.3999, 0, 0.7446], ["N", "1a", 0, 0, 0]], "relaxed_in": "r²SCAN", "starting_structure": "a guess, made by putting other elements into another crystal's structure, and relaxing or resizing it with learned potentials"}, "ground_state": {"method": "r²SCAN", "program": "dft", "energy_above_hull_meV_per_atom": 4}, "notes_on_the_results": {"notes": ["By their coarse meshes of k-points, the list's energies can be several meV off.", "This is the lowest state found from 19 collinear starts. The list's distances and energies, per magnetic atom, are from rougher runs with fewer k-points, on the structure relaxed from parallel spins. With the full k-points, and relaxed only where that promised a gain, the best other state lies 4.4 meV per magnetic atom higher. The list leaves out further states, from +5.1 up. The atoms that count as magnetic here are 2/5 of the Ti."]}}